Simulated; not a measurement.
{"formula": "YCu6O8Br", "space_group": "Fm-3m", "property": "band gap", "method": {"name": "HSE06, without phonons or spin–orbit coupling", "program": "dft", "known_error": "In our tests HSE06 and r²SCAN disagreed on which magnets are half-metals, as on Co₂MnSi and Co₂FeSi, and we have no test of one spin's gap against measurement."}, "notes": ["HSE06 exaggerates a metal's splitting of the spins, and can make a half-metal of one that really has no such gap, or no moments.", "The calculation keeps the crystal's symmetry, so it could miss a gap that needs orbitals or charges to order, or atoms to pair.", "The remaining notes are on the crystal's structure and ground state.", "Without a U, r²SCAN can turn an insulating oxide or halide with moments into a metal.", "r²SCAN can give a metal moments that are too large, or that the real one lacks, and can choose the wrong order."], "caution": "The crystal's structure or ground state is in some doubt; see the notes after the results.", "structure": {"cell": {"a": 9.197}, "sites": [["Y", "4a", 0, 0, 0], ["Cu", "24d", 0, 0.25, 0.25], ["Br", "4b", 0.5, 0.5, 0.5], ["O", "32f", 0.1446, 0.1446, 0.1446]], "relaxed_in": "r²SCAN", "starting_structure": "a guess, made by putting other elements into another crystal's structure, and relaxing or resizing it with learned potentials"}, "values": {"band_gap_eV": 0.0, "gap_of_one_spin_eV": 2.39, "sizes_of_the_largest_moments_within_atomic_spheres_μB": {"Cu": 0.72}}, "ground_state": {"method": "r²SCAN", "program": "dft", "energy_above_hull_meV_per_atom": 0, "band_gap_eV": 0.0, "magnetic_order": "ferrimagnetic"}, "notes_on_the_results": {"notes": ["It is a half-metal in HSE06: the minority spin has a gap of 2.39 eV, with the Fermi level about 0.6 eV above the gap's lower edge.", "In r²SCAN it is a half-metal too.", "The remaining notes are on the crystal's structure and ground state.", "In its magnetic order, a distortion strains the crystal by up to 0.3% and shifts atoms by up to 0.03 Å, which is averaged out in the structure that is given."]}, "run_times": {"this_property": ["HSE06 single point with band energies, 2 runs (16 atoms, 75 k-points, bands at 12 k-points, spin-polarised): 48 to 58 s each on 16 vCPUs (AMD EPYC).", "PBEsol+U single point, 2 runs (16 atoms, 16 k-points, spin-polarised): 10 to 12 s each on 4 vCPUs (Intel Xeon).", "PBEsol+U search for the lowest filling of the orbitals (16 atoms, 16 k-points, spin-polarised, light settings): 16 s on 4 vCPUs (Intel Xeon).", "Together these used 31 vCPU-minutes."]}}